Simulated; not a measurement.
{"material": "P6₃/mmc Ta₂GaC(0001) on P3₁21 GaPO₄(0001)", "family": "metals on semiconductors and insulators", "design": {"substrate": "GaPO4", "film": "Ta2GaC", "fit": 1}, "method": "One abrupt interface between two stoichiometric slabs in vacuum, at 0 K, with the film strained to the substrate. Indices are on the axes of each space group's standard setting. Each crystal was relaxed beforehand in r²SCAN+rVV10 in VASP. The learned potential PET-MAD ranked its faces and endings, and with D3 chose the arrangement, and but for magnetic metals and some other magnets set the film's thinning and inner displacements and each slab's far face, which DFT holds as they are. r²SCAN+rVV10 in our DFT code (PAW, 480 eV, dipole correction) relaxed up to 6 Å on each side of the interface, and the same atoms of each slab alone, for up to three pairs of endings. The values are those of the pair with the highest work of separation less the cost of its two cuts, which is the potential's less what the bare slabs gain in DFT. Band edges are those of the unstrained bulk crystals in HSE06, plus any spin–orbit shift from r²SCAN in VASP, lined up by the atoms' potentials in each slab's middle, and followed to the interface along any field there.", "check_against_measurements": {"summary": "The barriers were compared with published measurements on 249 pairs, whatever face was measured and with a pair's two barriers related by its measured gap, and were 0.45 eV off for electrons and 0.53 for holes (root mean square), with the largest misses on wide gaps. Their differences between two substrates under one metal beat predicting none, though for electrons only narrowly without the gaps of over 5 eV, but those between two metals on one substrate didn't: they were 0.44 eV off against 0.38, though 70% of those measured at 0.2 eV or more had the right sign. The works were compared with those of 62 pairs, mostly from liquid drops on ceramics or glass and then raised by 28% (the median by which the solid metals' calculated surface energies exceed their liquids' measured surface tensions), and were 0.76 J/m² too high on average, most of all on nitrides, SiC and diamond, and their differences were worse than predicting none (1.04 against 0.54 J/m²). The dipole is unchecked. Where two metals' barriers were calculated to differ by 0.65 eV or more, the measured difference was typically a third of that, so a ranking of metals is the calculation's, and may not hold in real contacts. The 25 electron barriers that were calculated at 0.6 eV or less, with 1.5 eV or more for holes, were 0.5 eV too low on average. About a fifth of the library was added after this comparison: most of its magnets, ordered alloys and semimetals, every crystal of over 24 atoms, and those with Pr, Nd or a noble gas. Eleven electron barriers with those metals, seven of them Cr's, were then 0.77 eV off, or 0.43 without Cr on BN, which was 2.2 eV too low. Three more were stopped unfinished.", "properties": {"electron barrier": {"bar": "missed, with an error in a change of substrate of 0.63 eV, against a bar of 0.40 and 1.31 for predicting no change", "least_change_taken_as_resolved": "0.65 eV"}, "hole barrier": {"bar": "missed, with an error in a change of substrate of 0.80 eV, against a bar of 0.40 and 1.71 for predicting no change", "least_change_taken_as_resolved": "0.8 eV"}}, "failed": {"a barrier's change between two metals on one substrate": "an error of 0.44 eV, against a bar of 0.40 and 0.38 for predicting no change", "work of separation": "an error in a change of 1.04 J/m², against a bar of 0.45 and 0.54 for predicting no change"}}, "known_limit": "Against measurements of liquid metals on crystals with a gap, this method's works of separation did worse than predicting no change. They are those of ideal, clean faces, and can be many times the measured ones, above all on diamond, SiC and nitrides.", "warnings": ["Nothing tests how far the two crystals would react in time, or whether this interface could be grown. Other faces, endings or oxygen contents can give very different values."], "caution": "Some of these results are doubtful; see the notes after them.", "substrate": {"formula": "GaPO4", "space_group": "P3_121", "lattice_lengths_A": [4.842, 4.842, 11.032], "face": "(0001)", "cells_in_the_ending": 2, "outer_planes_before_relaxing": "Ga, O₂ at 0.6 Å, O₂ at 1.4 Å, P₂ at 1.8 Å", "on_the_relaxed_bare_face": "each element's outermost atom lies at a depth of 0.0 Å for O, 0.6 Å for Ga and 1.2 Å for P", "hse06_gap_eV": 6.71, "r2scan_rvv10_gap_without_spin_orbit_coupling_eV": 5.38, "spin_orbit_coupling_included": true, "bare_ionisation_energy_eV": 10.08, "bare_electron_affinity_eV": 3.37}, "film": {"formula": "Ta2GaC", "space_group": "P6_3/mmc", "lattice_lengths_A": [3.097, 3.097, 13.534], "face": "(0001)", "cells_in_the_ending": 1, "outer_planes_before_relaxing": "Ta, C at 1.2 Å, Ta at 2.5 Å", "on_the_relaxed_bare_face": "each element's outermost atom lies at a depth of 0.0 Å for Ta, 1.1 Å for C and 4.4 Å for Ga", "note": "The lattice lengths are the unstrained crystal's, and the bare levels the strained film's.", "bare_work_function_eV": 5.01}, "fit": "9 cells of Ta₂GaC(0001) on 4 of GaPO₄(0001), with [1-210] along [2-1-10], in 81.2 Å² and 216 atoms; the film is strained by +4.2% and +4.2% in the plane and −4.4% along its normal", "values": {"electron_barrier_eV": 1.8, "hole_barrier_eV": 4.91, "work_of_separation_J_per_m2": 2.49, "shortest_distance_across_A": 2.06, "interface_dipole_eV": -0.16}, "standard_errors": {}, "definitions": {"electron_barrier_eV": "The substrate's conduction edge less the Fermi level.", "hole_barrier_eV": "The Fermi level less the substrate's valence edge.", "work_of_separation_J_per_m2": "The energy to part the interface into two relaxed slabs, with the film still strained.", "shortest_distance_across_A": "The shortest distance between an atom of the substrate and one of the film.", "interface_dipole_eV": "How far joining raises the film's levels against the substrate's, from where a common vacuum level puts them."}, "search": ["the learned potential PET-MAD, with D3's dispersion, relaxed 32 placings of 2 pairs of endings, and has a work of separation of 2.86 J/m² for this one", "GaPO₄(0001) is made neutral by a partly filled outer plane, and ends, before relaxing and in 2 cells of its face, in Ga, O₂ at 0.6 Å, O₂ at 1.4 Å, P₂ at 1.8 Å", "Ta₂GaC ends, before relaxing and in one cell of its face, in Ta, C at 1.2 Å, Ta at 2.5 Å"], "other_endings": ["in the same DFT with Ta₂GaC ending in Ga, Ta at 2.1 Å, which ranks 0.57 J/m² behind: electron barrier 1.63 eV, hole barrier 5.08 eV, dipole −0.66 eV and work of separation 1.99 J/m², with a bare work function of 4.34 eV for Ta₂GaC and Ga–O nearest across (its joined cell's furthest atom, of Ga, moved 1.51 Å; less sure, for a rearranged joined cell and a rearranged bare slab)"], "bonding": "shortest distance across 2.06 Å (Ta–O, the film's atom first); contacts within 1.17 times their covalent radii and 0.7 Å of both atoms' shortest: Ta–O 9.8 per nm² at 2.06–2.72 Å, Ta–Ga 6.2 per nm² at 2.52–2.78 Å", "structure": {"cell_A": [[-4.842, 8.387, 0.0], [-4.842, -8.387, 0.0], [0.0, 0.0, 48.0]], "symbols": "Ga O O O O P P O O O O Ga Ga O O O O P P O O O O Ga Ga O O O O P P O O O O Ga Ga O O O O P P O O O O Ga Ga O O O O P P O O O O Ga Ga O O O O P P O O O O Ga Ga O O O O P P O O O O Ga Ga O O O O P P O O O O Ga Ga O O O O P P O O O O Ga Ga O O O O P P O O O O Ga Ga O O O O P P O O O O Ga Ga O O O O P P O O O O Ga Ga Ta C Ta Ga Ta C Ta Ga Ta C Ta Ga Ta C Ta Ga Ta C Ta Ga Ta C Ta Ga Ta C Ta Ga Ta C Ta Ga Ta C Ta Ga Ta C Ta Ga Ta C Ta Ga Ta C Ta Ga Ta C Ta Ga Ta C Ta Ga Ta C Ta Ga Ta C Ta Ga Ta C Ta Ga Ta C Ta", "substrate_atoms": 144, "positions_from_the_learned_potential_A": [[-5.22, 7.28, 8.32], [-3.88, -2.09, 7.06], [-6.32, 2.33, 7.31], [-1.69, -2.37, 8.34], [-4.09, 1.52, 8.42], [-3.26, -2.24, 8.36], [-5.54, 1.68, 8.52], [-1.22, 0.43, 9.0], [-6.32, 0.44, 8.98], [-3.64, -1.32, 9.54], [-6.1, 2.83, 9.62], [-2.67, 0.06, 10.24], [-7.44, -0.01, 10.33], [-3.65, 1.35, 11.01], [-8.47, 1.32, 11.01], [-1.68, -0.56, 11.71], [-6.52, -0.54, 11.81], [-5.94, 6.49, 12.2], [-5.94, -1.89, 12.2], [-4.47, -1.7, 12.59], [-6.89, 2.5, 12.59], [-1.82, -2.49, 13.4], [-4.24, 1.7, 13.4], [-3.52, -2.3, 14.03], [-5.94, 1.9, 14.03], [-1.77, 0.33, 14.67], [-6.62, 0.33, 14.67], [-3.56, -1.17, 15.48], [-5.98, 3.02, 15.48], [-2.66, -0.0, 15.87], [-7.5, -0.0, 15.87], [-3.56, 1.17, 16.27], [-8.4, 1.17, 16.27], [-1.77, -0.33, 17.08], [-6.62, -0.33, 17.08], [-5.94, 6.49, 17.71], [-5.94, -1.9, 17.71], [-4.24, -1.7, 18.35], [-6.67, 2.49, 18.35], [-2.05, -2.5, 19.16], [-4.47, 1.7, 19.16], [-3.51, -2.3, 19.55], [-5.94, 1.89, 19.55], [-1.66, 0.52, 19.94], [-6.5, 0.52, 19.94], [-3.67, -1.37, 20.76], [-6.09, 2.82, 20.76], [-2.65, -0.0, 21.39], [-7.49, -0.0, 21.39], [-3.67, 1.37, 22.02], [-8.51, 1.37, 22.02], [-1.66, -0.52, 22.84], [-6.5, -0.52, 22.84], [-5.92, 6.49, 23.22], [-5.96, -1.9, 23.22], [-4.49, -1.75, 23.67], [-6.89, 2.55, 23.61], [-1.78, -2.53, 24.44], [-4.39, 1.68, 24.42], [-3.5, -2.52, 24.96], [-6.03, 2.04, 25.12], [-1.27, -0.01, 25.61], [-7.03, 0.64, 25.75], [-3.46, -1.18, 26.38], [-6.05, 3.14, 26.6], [-2.33, -0.11, 26.71], [-7.38, -0.06, 27.05], [-3.0, 1.27, 26.73], [-8.34, 0.67, 28.01], [-1.75, -0.45, 28.06], [-6.02, -0.2, 27.83], [-4.62, -1.53, 27.99], [-7.64, 3.09, 8.32], [-1.46, 2.1, 7.06], [-3.89, 6.53, 7.31], [-4.11, -6.56, 8.34], [-6.51, -2.68, 8.42], [-5.68, -6.44, 8.36], [-7.96, -2.51, 8.52], [-3.64, -3.77, 9.0], [-3.9, 4.63, 8.98], [-6.06, -5.52, 9.54], [-8.52, -1.36, 9.62], [-5.1, -4.14, 10.24], [-5.02, 4.18, 10.33], [-6.07, -2.84, 11.01], [-6.05, 5.52, 11.01], [-4.11, -4.75, 11.71], [-4.1, 3.66, 11.81], [-8.36, 2.3, 12.2], [-3.51, 2.3, 12.2], [-2.05, 2.5, 12.59], [-4.47, 6.69, 12.59], [-4.24, -6.69, 13.4], [-6.67, -2.49, 13.4], [-1.1, 1.9, 14.03], [-3.52, 6.09, 14.03], [-4.19, -3.86, 14.67], [-4.19, 4.53, 14.67], [-5.98, -5.37, 15.48], [-8.4, -1.17, 15.48], [-5.08, -4.19, 15.87], [-5.08, 4.19, 15.87], [-5.98, -3.02, 16.27], [-5.98, 5.37, 16.27], [-4.19, -4.53, 17.08], [-4.19, 3.86, 17.08], [-8.36, 2.3, 17.71], [-3.52, 2.3, 17.71], [-1.82, 2.49, 18.35], [-4.24, 6.69, 18.35], [-4.47, -6.69, 19.16], [-6.89, -2.5, 19.16], [-1.09, 1.89, 19.55], [-3.51, 6.09, 19.55], [-4.08, -3.67, 19.94], [-4.08, 4.72, 19.94], [-6.09, -5.56, 20.76], [-8.51, -1.37, 20.76], [-5.07, -4.19, 21.39], [-5.07, 4.19, 21.39], [-6.09, -2.82, 22.02], [-6.09, 5.56, 22.02], [-4.08, -4.72, 22.84], [-4.08, 3.67, 22.84], [-8.34, 2.31, 23.21], [-3.59, 2.28, 23.24], [-2.14, 2.45, 23.74], [-4.46, 6.7, 23.67], [-4.22, -6.65, 24.43], [-6.69, -2.51, 24.42], [-1.08, 1.75, 25.01], [-8.35, -2.27, 25.11], [-3.77, -4.09, 25.9], [-4.21, 4.58, 25.81], [-5.86, -5.38, 26.48], [-8.05, -1.39, 26.7], [-4.89, -4.23, 26.94], [-4.97, 4.14, 27.05], [-5.63, -2.9, 26.99], [-5.58, 5.26, 27.88], [-4.34, -4.6, 28.36], [-3.98, 3.39, 27.98], [-2.32, 2.39, 28.08], [-4.07, -0.92, 40.94], [-2.46, 0.01, 38.87], [-2.46, -1.85, 37.69], [-4.08, -0.92, 36.5], [-2.46, 0.01, 34.44], [-4.04, -0.92, 32.37], [-2.45, -1.86, 31.1], [-2.47, 0.02, 30.01], [-7.3, -0.92, 40.94], [-5.69, 0.01, 38.87], [-5.69, -1.85, 37.69], [-7.3, -0.92, 36.5], [-5.69, 0.01, 34.44], [-7.32, -0.91, 32.37], [-5.64, -1.85, 31.25], [-5.66, -0.04, 30.07], [-0.84, -0.92, 40.94], [-8.92, 0.01, 38.87], [-4.07, 6.53, 37.69], [-0.85, -0.92, 36.5], [-8.91, 0.01, 34.44], [-0.84, -0.92, 32.32], [-4.11, 6.56, 31.13], [-8.83, 0.07, 29.99], [-5.68, 1.87, 40.94], [-4.07, 2.81, 38.87], [-4.07, 0.94, 37.69], [-5.69, 1.87, 36.5], [-4.07, 2.8, 34.44], [-5.7, 1.87, 32.35], [-4.07, 0.94, 31.2], [-4.08, 2.83, 30.12], [-4.07, -6.52, 40.94], [-7.3, 2.81, 38.87], [-7.3, 0.94, 37.69], [-4.08, -6.52, 36.5], [-7.3, 2.8, 34.44], [-4.09, -6.55, 32.39], [-7.29, 0.93, 31.16], [-7.32, 2.83, 30.12], [-2.45, 1.87, 40.94], [-5.69, -5.58, 38.87], [-0.84, 0.94, 37.69], [-2.46, 1.87, 36.5], [-5.69, -5.58, 34.44], [-2.45, 1.85, 32.38], [-0.83, 0.95, 31.1], [-5.65, -5.49, 30.07], [-2.45, -3.72, 40.94], [-5.69, 5.6, 38.87], [-5.69, 3.74, 37.69], [-2.46, -3.72, 36.5], [-5.69, 5.6, 34.44], [-2.44, -3.68, 32.4], [-5.71, 3.76, 31.2], [-5.7, 5.53, 29.97], [-5.68, -3.72, 40.94], [-4.07, -2.79, 38.87], [-4.07, -4.65, 37.69], [-5.69, -3.72, 36.5], [-4.07, -2.79, 34.44], [-5.67, -3.73, 32.41], [-4.02, -4.69, 31.31], [-4.09, -2.88, 30.1], [-4.07, 4.67, 40.94], [-7.3, -2.79, 38.87], [-2.46, 3.74, 37.69], [-4.08, 4.67, 36.5], [-7.3, -2.79, 34.44], [-4.09, 4.69, 32.36], [-2.45, 3.71, 31.24], [-7.25, -2.79, 30.16]], "relaxed_positions_A": [[-5.22, 7.28, 8.32], [-3.88, -2.09, 7.06], [-6.32, 2.33, 7.31], [-1.69, -2.37, 8.34], [-4.09, 1.52, 8.42], [-3.26, -2.24, 8.36], [-5.54, 1.68, 8.52], [-1.22, 0.43, 9.0], [-6.32, 0.44, 8.98], [-3.64, -1.32, 9.54], [-6.1, 2.83, 9.62], [-2.67, 0.06, 10.24], [-7.44, -0.01, 10.33], [-3.65, 1.35, 11.01], [-8.47, 1.32, 11.01], [-1.68, -0.56, 11.71], [-6.52, -0.54, 11.81], [-5.94, 6.49, 12.2], [-5.94, -1.89, 12.2], [-4.47, -1.7, 12.59], [-6.89, 2.5, 12.59], [-1.82, -2.49, 13.4], [-4.24, 1.7, 13.4], [-3.52, -2.3, 14.03], [-5.94, 1.9, 14.03], [-1.77, 0.33, 14.67], [-6.62, 0.33, 14.67], [-3.56, -1.17, 15.48], [-5.98, 3.02, 15.48], [-2.66, 0.0, 15.87], [-7.5, 0.0, 15.87], [-3.56, 1.17, 16.27], [-8.4, 1.17, 16.27], [-1.77, -0.33, 17.08], [-6.62, -0.33, 17.08], [-5.94, 6.49, 17.71], [-5.94, -1.9, 17.71], [-4.24, -1.7, 18.35], [-6.67, 2.49, 18.35], [-2.05, -2.5, 19.16], [-4.47, 1.7, 19.16], [-3.51, -2.3, 19.55], [-5.94, 1.89, 19.55], [-1.66, 0.52, 19.94], [-6.5, 0.52, 19.94], [-3.67, -1.37, 20.76], [-6.09, 2.82, 20.76], [-2.65, 0.0, 21.39], [-7.49, 0.0, 21.39], [-3.67, 1.37, 22.02], [-8.51, 1.37, 22.02], [-1.66, -0.52, 22.84], [-6.5, -0.52, 22.84], [-5.93, 6.49, 23.24], [-5.96, -1.91, 23.24], [-4.5, -1.78, 23.68], [-6.91, 2.54, 23.59], [-1.8, -2.55, 24.42], [-4.45, 1.71, 24.41], [-3.51, -2.47, 25.05], [-6.03, 2.23, 25.15], [-1.17, -0.04, 25.77], [-7.11, 1.02, 25.95], [-3.42, -1.13, 26.3], [-6.07, 3.5, 26.44], [-2.38, -0.12, 26.74], [-7.43, 0.18, 27.16], [-2.95, 1.32, 26.68], [-8.41, 0.81, 28.17], [-1.94, -0.42, 28.17], [-6.09, -0.12, 27.9], [-6.06, -2.09, 28.32], [-7.64, 3.09, 8.32], [-1.46, 2.1, 7.06], [-3.89, 6.53, 7.31], [-4.11, -6.56, 8.34], [-6.51, -2.68, 8.42], [-5.68, -6.44, 8.36], [-7.96, -2.51, 8.52], [-3.64, -3.77, 9.0], [-3.9, 4.63, 8.98], [-6.06, -5.52, 9.54], [-8.52, -1.36, 9.62], [-5.1, -4.14, 10.24], [-5.02, 4.18, 10.33], [-6.07, -2.84, 11.01], [-6.05, 5.52, 11.01], [-4.11, -4.75, 11.71], [-4.1, 3.66, 11.81], [-8.36, 2.3, 12.2], [-3.51, 2.3, 12.2], [-2.05, 2.5, 12.59], [-4.47, 6.69, 12.59], [-4.24, -6.69, 13.4], [-6.67, -2.49, 13.4], [-1.1, 1.9, 14.03], [-3.52, 6.09, 14.03], [-4.19, -3.86, 14.67], [-4.19, 4.53, 14.67], [-5.98, -5.37, 15.48], [-8.4, -1.17, 15.48], [-5.08, -4.19, 15.87], [-5.08, 4.19, 15.87], [-5.98, -3.02, 16.27], [-5.98, 5.37, 16.27], [-4.19, -4.53, 17.08], [-4.19, 3.86, 17.08], [-8.36, 2.3, 17.71], [-3.52, 2.3, 17.71], [-1.82, 2.49, 18.35], [-4.24, 6.69, 18.35], [-4.47, -6.69, 19.16], [-6.89, -2.5, 19.16], [-1.09, 1.89, 19.55], [-3.51, 6.09, 19.55], [-4.08, -3.67, 19.94], [-4.08, 4.72, 19.94], [-6.09, -5.56, 20.76], [-8.51, -1.37, 20.76], [-5.07, -4.19, 21.39], [-5.07, 4.19, 21.39], [-6.09, -2.82, 22.02], [-6.09, 5.56, 22.02], [-4.08, -4.72, 22.84], [-4.08, 3.67, 22.84], [-8.37, 2.3, 23.22], [-3.6, 2.27, 23.27], [-2.15, 2.4, 23.78], [-4.47, 6.7, 23.67], [-4.29, -6.7, 24.39], [-6.75, -2.5, 24.4], [-1.1, 1.7, 25.1], [-8.36, -2.14, 25.17], [-3.68, -4.15, 25.82], [-3.96, 4.72, 26.06], [-5.71, -5.46, 26.53], [-8.05, -1.13, 26.66], [-4.76, -4.27, 26.9], [-4.94, 4.26, 27.14], [-5.52, -2.95, 26.77], [-5.53, 5.37, 28.01], [-4.24, -4.49, 28.35], [-4.19, 3.25, 28.04], [-2.37, 2.46, 28.09], [-4.13, -0.91, 41.06], [-2.52, 0.02, 38.98], [-2.52, -1.84, 37.81], [-4.13, -0.91, 36.62], [-2.52, 0.02, 34.56], [-4.1, -0.9, 32.48], [-2.48, -1.85, 31.2], [-2.56, 0.02, 30.09], [-7.35, -0.91, 41.06], [-5.75, 0.02, 38.98], [-5.74, -1.84, 37.81], [-7.36, -0.91, 36.62], [-5.74, 0.02, 34.56], [-7.37, -0.87, 32.47], [-5.72, -1.82, 31.37], [-5.67, -0.0, 30.12], [-0.9, -0.91, 41.06], [-8.97, 0.02, 38.98], [-4.13, 6.54, 37.81], [-0.91, -0.91, 36.62], [-8.97, 0.02, 34.56], [-0.92, -0.9, 32.42], [-4.18, 6.59, 31.27], [-8.93, 0.08, 30.12], [-5.74, 1.88, 41.06], [-4.13, 2.81, 38.98], [-4.13, 0.95, 37.81], [-5.75, 1.88, 36.62], [-4.13, 2.81, 34.56], [-5.76, 1.87, 32.45], [-4.12, 0.96, 31.31], [-4.19, 2.82, 30.17], [-4.13, -6.51, 41.06], [-7.36, 2.81, 38.98], [-7.36, 0.95, 37.81], [-4.13, -6.51, 36.62], [-7.36, 2.81, 34.56], [-4.13, -6.51, 32.46], [-7.35, 0.95, 31.22], [-7.38, 2.83, 30.19], [-2.51, 1.88, 41.06], [-5.75, -5.57, 38.98], [-0.9, 0.95, 37.81], [-2.52, 1.88, 36.62], [-5.74, -5.58, 34.56], [-2.51, 1.85, 32.47], [-0.91, 0.96, 31.2], [-5.74, -5.47, 30.18], [-2.51, -3.71, 41.06], [-5.75, 5.61, 38.98], [-5.74, 3.75, 37.81], [-2.52, -3.71, 36.62], [-5.74, 5.61, 34.56], [-2.5, -3.67, 32.48], [-5.78, 3.77, 31.3], [-5.7, 5.55, 30.08], [-5.74, -3.71, 41.06], [-4.13, -2.78, 38.98], [-4.13, -4.64, 37.81], [-5.75, -3.71, 36.62], [-4.13, -2.78, 34.56], [-5.72, -3.73, 32.51], [-4.08, -4.64, 31.33], [-4.16, -2.8, 30.2], [-4.13, 4.68, 41.06], [-7.36, -2.78, 38.98], [-2.52, 3.75, 37.81], [-4.13, 4.68, 36.62], [-7.36, -2.78, 34.56], [-4.16, 4.68, 32.49], [-2.54, 3.68, 31.35], [-7.36, -2.82, 30.35]], "largest_force_eV_per_A": 0.078}, "notes_on_the_results": {"warnings": ["GaPO₄'s bare levels, and so the dipole, are those of its partly filled plane, and may be far from a real surface's. So may the line-up, where the crystals hardly bond.", "The joined cell has rearranged, moving an atom of Ga in GaPO₄ by 1.3 Å, and another search could end elsewhere.", "Alone, the slab of GaPO₄ has rearranged, moving an atom of Ga by 2.9 Å. Its bare levels are that slab's, and the work is measured against it."]}, "run_times": ["structure search with the learned potential PET-MAD and D3 (216 atoms): 893 s on 16 vCPUs (AMD EPYC).", "r²SCAN+rVV10 potentials and edges of a bulk crystal in our DFT code (18 atoms): 11 s on 16 vCPUs (AMD EPYC).", "HSE06 band edges of a bulk crystal in our DFT code (18 atoms): 16 s on 16 vCPUs (AMD EPYC).", "r²SCAN+rVV10 relaxation of a slab in our DFT code, 6 runs (72 to 216 atoms): 66 to 2,912 s each on 16 vCPUs (AMD EPYC, Intel Xeon).", "r²SCAN+rVV10 single point of a slab in our DFT code, 2 runs (216 atoms): 317 to 328 s each on 60 vCPUs (AMD EPYC, Intel Xeon).", "r²SCAN+rVV10 single point of a slab in our DFT code, 3 runs (72 to 144 atoms): 79 to 122 s each on 16 vCPUs (AMD EPYC, Intel Xeon)."]}